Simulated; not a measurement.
{"material": "P3₁21 Te(10-10) on P2₁/c Pb₂O₃(10-1)", "family": "junctions of semiconductors and insulators", "design": {"substrate": "Pb2O3", "film": "Te", "fit": 1}, "method": "One abrupt interface between two stoichiometric slabs in vacuum, at 0 K, with the film strained to the substrate. Indices are on the axes of each space group's standard setting. Each crystal was relaxed beforehand in r²SCAN+rVV10 in VASP. The learned potential PET-MAD ranked its faces and endings, and with D3 chose the arrangement, and but for magnetic metals and some other magnets set the film's thinning and inner displacements and each slab's far face, which DFT holds as they are. r²SCAN+rVV10 in our DFT code (PAW, 480 eV, dipole correction) relaxed up to 6 Å on each side of the interface, and the same atoms of each slab alone, for up to three pairs of endings. The values are those of the pair with the highest work of separation less the cost of its two cuts, which is the potential's less what the bare slabs gain in DFT. Band edges are those of the unstrained bulk crystals in HSE06, plus any spin–orbit shift from r²SCAN in VASP, lined up by the atoms' potentials in each slab's middle, and followed to the interface along any field there.", "check_against_measurements": {"summary": "The valence offsets were compared with published measurements on 103 pairs, whatever face was measured, and the conduction offsets on 40, many of them derived from measured gaps. They were 0.91 and 0.93 eV off (root mean square). Half of the valence offsets were within 0.38 eV, but 19 missed by over 1 eV, and the worst by 3.9 eV. Sorted afterwards, those with a face that is said to be made neutral by a partly filled plane, or with a warning of a field, did no better than predicting no change, and those with a gap of over 6 eV were about 1.2 eV off. The work and the dipole are unchecked. About a fifth of the library was added after this comparison: most of its magnets, ordered alloys and semimetals, every crystal of over 24 atoms, and those with Pr, Nd or a noble gas.", "properties": {"valence offset": {"bar": "missed, with a mean error in a change of 0.92 eV, against a bar of 0.35 and 1.76 for predicting no change", "least_change_taken_as_resolved": "0.95 eV"}, "conduction offset": {"bar": "missed, with a mean error in a change of 0.70 eV, against a bar of 0.35 and 1.42 for predicting no change", "least_change_taken_as_resolved": "0.95 eV"}}}, "warnings": ["Nothing tests how far the two crystals would react in time, or whether this interface could be grown. Other faces, endings or oxygen contents can give very different values."], "caution": "Some of these results are doubtful; see the notes after them.", "substrate": {"formula": "Pb2O3", "space_group": "P2_1/c", "lattice_lengths_A": [7.562, 5.659, 7.824], "face": "(10-1)", "cells_in_the_ending": 1, "outer_planes_before_relaxing": "O, O₂ at 0.5 Å, Pb₂ at 1.1 Å, Pb₂ at 1.5 Å", "on_the_relaxed_bare_face": "each element's outermost atom lies at a depth of 0.0 Å for O and 0.9 Å for Pb", "hse06_gap_eV": 1.99, "r2scan_rvv10_gap_without_spin_orbit_coupling_eV": 1.41, "spin_orbit_coupling_included": true, "bare_ionisation_energy_eV": 6.59, "bare_electron_affinity_eV": 4.6}, "film": {"formula": "Te", "space_group": "P3_121", "lattice_lengths_A": [4.467, 4.467, 5.95], "face": "(10-10)", "cells_in_the_ending": 1, "outer_planes_before_relaxing": "Te, Te at 1.0 Å, Te at 2.1 Å", "note": "The lattice lengths are the unstrained crystal's, and the bare levels the strained film's.", "hse06_gap_eV": 0.41, "r2scan_rvv10_gap_without_spin_orbit_coupling_eV": 0.34, "spin_orbit_coupling_included": true, "bare_ionisation_energy_eV": 4.55, "bare_electron_affinity_eV": 4.14}, "fit": "2 cells of Te(10-10) on 1 of Pb₂O₃(10-1), with [0001] along [010], in 48.0 Å² and 106 atoms; the film is strained by −4.9% and −5.0% in the plane and +8.2% along its normal", "values": {"valence_offset_eV": 1.81, "conduction_offset_eV": 0.24, "work_of_separation_J_per_m2": 0.86, "shortest_distance_across_A": 1.85, "interface_dipole_eV": -0.23, "alignment": "staggered (type II), with the lower conduction edge in Pb₂O₃ and the higher valence edge in Te"}, "standard_errors": {}, "definitions": {"valence_offset_eV": "The film's valence edge less the substrate's.", "conduction_offset_eV": "The film's conduction edge less the substrate's.", "work_of_separation_J_per_m2": "The energy to part the interface into two relaxed slabs, with the film still strained.", "shortest_distance_across_A": "The shortest distance between an atom of the substrate and one of the film.", "interface_dipole_eV": "How far joining raises the film's levels against the substrate's, from where a common vacuum level puts them."}, "search": ["the learned potential PET-MAD, with D3's dispersion, relaxed 32 placings, and has a work of separation of 0.90 J/m² for this one", "Pb₂O₃ ends, before relaxing and in one cell of its face, in O, O₂ at 0.5 Å, Pb₂ at 1.1 Å, Pb₂ at 1.5 Å", "Te ends, before relaxing and in one cell of its face, in Te, Te at 1.0 Å, Te at 2.1 Å", "Te is chiral, and the search may have laid it in either hand"], "other_endings": [], "bonding": "shortest distance across 1.85 Å (Te–O, the film's atom first); contacts within 1.17 times their covalent radii and 0.7 Å of both atoms' shortest: Te–O 8.3 per nm² at 1.85–2.10 Å", "structure": {"cell_A": [[5.659, 0.0, 0.0], [0.0, 8.49, 0.0], [0.0, 0.0, 60.48]], "symbols": "O O O Pb Pb Pb Pb O O O O O O Pb Pb Pb Pb O O O O O O Pb Pb Pb Pb O O O O O O Pb Pb Pb Pb O O O O O O Pb Pb Pb Pb O O O O O O Pb Pb Pb Pb O O O O O O Pb Pb Pb Pb O O O Te Te Te Te Te Te Te Te Te Te Te Te Te Te Te Te Te Te Te Te Te Te Te Te Te Te Te Te Te Te Te Te Te Te Te Te", "substrate_atoms": 70, "positions_from_the_learned_potential_A": [[2.23, 5.74, 6.71], [4.98, 4.03, 6.94], [2.04, 2.29, 7.26], [4.13, 1.86, 7.66], [4.07, 5.79, 7.73], [1.28, 4.14, 7.83], [1.31, 7.99, 7.81], [3.53, 7.78, 8.33], [0.3, 6.04, 8.73], [3.04, 4.65, 9.23], [0.34, 3.17, 9.62], [3.41, 1.76, 9.98], [0.76, 0.1, 10.1], [4.25, 8.08, 10.68], [4.23, 3.64, 10.79], [1.45, 1.86, 11.05], [1.47, 5.86, 11.13], [4.93, 5.43, 11.64], [2.31, 3.71, 11.83], [5.28, 2.35, 12.24], [2.45, 0.83, 12.79], [5.14, 7.97, 13.21], [2.11, 6.28, 13.46], [4.3, 5.81, 13.92], [4.27, 1.36, 13.94], [1.39, 8.08, 14.3], [1.36, 3.63, 14.33], [3.55, 3.16, 14.78], [0.52, 1.46, 15.03], [3.21, 0.11, 15.45], [0.38, 7.08, 16.0], [3.35, 5.73, 16.42], [0.72, 4.04, 16.67], [4.19, 3.57, 17.12], [4.22, 7.61, 17.15], [1.44, 5.84, 17.51], [1.47, 1.39, 17.53], [4.94, 0.91, 17.99], [2.31, 7.71, 18.24], [5.28, 6.36, 18.66], [2.45, 4.84, 19.21], [5.14, 3.49, 19.62], [2.11, 1.8, 19.87], [4.3, 1.32, 20.33], [4.27, 5.36, 20.35], [1.39, 3.6, 20.71], [1.36, 7.64, 20.74], [3.55, 7.16, 21.2], [0.52, 5.47, 21.44], [3.21, 4.12, 21.86], [0.38, 2.6, 22.41], [3.35, 1.25, 22.83], [0.73, 7.98, 23.15], [4.17, 7.62, 23.51], [4.24, 3.15, 23.52], [1.44, 1.34, 23.94], [1.46, 5.52, 23.82], [4.94, 4.98, 24.45], [2.37, 3.23, 24.7], [5.3, 1.95, 25.0], [2.17, 0.55, 25.85], [4.94, 7.45, 26.27], [2.06, 5.69, 26.23], [4.22, 5.39, 26.62], [4.19, 1.06, 26.85], [1.29, 7.58, 27.34], [1.23, 3.43, 26.7], [2.96, 3.09, 28.26], [0.67, 1.6, 28.8], [3.2, 0.47, 29.41], [1.45, 7.64, 53.77], [5.16, 0.97, 52.76], [3.24, 7.61, 51.61], [1.05, 1.2, 49.46], [4.75, 7.23, 48.37], [2.85, 1.17, 47.29], [0.99, 7.54, 45.26], [4.75, 0.87, 44.18], [2.85, 7.54, 43.1], [0.99, 1.17, 41.07], [4.75, 7.23, 40.0], [2.85, 1.17, 38.92], [0.99, 7.54, 36.88], [4.75, 0.87, 35.81], [2.8, 7.54, 34.7], [0.99, 1.11, 32.74], [4.11, 7.65, 30.86], [2.19, 2.1, 29.71], [1.45, 3.4, 53.77], [5.16, 5.21, 52.76], [3.24, 3.36, 51.61], [1.05, 5.45, 49.46], [4.75, 2.99, 48.37], [2.85, 5.42, 47.29], [0.99, 3.3, 45.26], [4.75, 5.11, 44.18], [2.85, 3.29, 43.1], [0.99, 5.42, 41.07], [4.75, 2.99, 40.0], [2.85, 5.42, 38.92], [0.99, 3.3, 36.88], [4.75, 5.11, 35.81], [2.84, 3.31, 34.61], [0.37, 5.85, 32.55], [4.91, 3.18, 32.02], [2.31, 5.6, 30.5]], "relaxed_positions_A": [[2.23, 5.74, 6.71], [4.98, 4.03, 6.94], [2.04, 2.29, 7.26], [4.13, 1.86, 7.66], [4.07, 5.79, 7.73], [1.28, 4.14, 7.83], [1.31, 7.99, 7.81], [3.53, 7.78, 8.33], [0.3, 6.04, 8.73], [3.04, 4.65, 9.23], [0.34, 3.17, 9.62], [3.41, 1.76, 9.98], [0.76, 0.1, 10.1], [4.25, 8.08, 10.68], [4.23, 3.64, 10.79], [1.45, 1.86, 11.05], [1.47, 5.86, 11.13], [4.93, 5.43, 11.64], [2.31, 3.71, 11.83], [5.28, 2.35, 12.24], [2.45, 0.83, 12.79], [5.14, 7.97, 13.21], [2.11, 6.28, 13.46], [4.3, 5.81, 13.92], [4.27, 1.36, 13.94], [1.39, 8.08, 14.3], [1.36, 3.63, 14.33], [3.55, 3.16, 14.78], [0.52, 1.46, 15.03], [3.21, 0.11, 15.45], [0.38, 7.08, 16.0], [3.35, 5.73, 16.42], [0.72, 4.04, 16.67], [4.19, 3.57, 17.12], [4.22, 7.61, 17.15], [1.44, 5.84, 17.51], [1.47, 1.39, 17.53], [4.94, 0.91, 17.99], [2.31, 7.71, 18.24], [5.28, 6.36, 18.66], [2.45, 4.84, 19.21], [5.14, 3.49, 19.62], [2.11, 1.8, 19.87], [4.3, 1.32, 20.33], [4.27, 5.36, 20.35], [1.39, 3.6, 20.71], [1.36, 7.64, 20.74], [3.55, 7.16, 21.2], [0.52, 5.47, 21.44], [3.21, 4.12, 21.86], [0.38, 2.6, 22.41], [3.35, 1.25, 22.83], [0.7, 7.99, 23.09], [4.18, 7.64, 23.57], [4.24, 3.14, 23.54], [1.44, 1.32, 23.93], [1.47, 5.51, 23.86], [4.96, 4.93, 24.47], [2.34, 3.23, 24.67], [5.27, 1.87, 24.97], [2.25, 0.46, 25.73], [5.01, 7.42, 26.23], [2.09, 5.64, 26.21], [4.24, 5.39, 26.67], [4.21, 1.03, 26.87], [1.34, 7.57, 27.31], [1.22, 3.45, 26.71], [2.94, 3.02, 28.15], [0.71, 1.5, 28.65], [3.25, 0.55, 29.44], [1.37, 7.64, 53.76], [5.08, 0.97, 52.75], [3.16, 7.61, 51.6], [0.97, 1.21, 49.45], [4.67, 7.24, 48.36], [2.77, 1.17, 47.28], [0.9, 7.54, 45.25], [4.67, 0.87, 44.17], [2.77, 7.54, 43.09], [0.9, 1.18, 41.06], [4.67, 7.24, 39.98], [2.77, 1.17, 38.9], [0.9, 7.54, 36.87], [4.67, 0.87, 35.8], [2.71, 7.56, 34.71], [0.91, 1.26, 32.6], [4.09, 7.67, 30.79], [2.13, 2.12, 29.67], [1.37, 3.4, 53.76], [5.08, 5.22, 52.75], [3.16, 3.37, 51.6], [0.97, 5.45, 49.45], [4.67, 2.99, 48.36], [2.77, 5.42, 47.28], [0.9, 3.3, 45.25], [4.67, 5.11, 44.17], [2.77, 3.3, 43.09], [0.9, 5.42, 41.06], [4.67, 2.99, 39.98], [2.77, 5.42, 38.9], [0.9, 3.3, 36.87], [4.67, 5.11, 35.8], [2.7, 3.32, 34.71], [0.41, 5.77, 32.57], [4.97, 3.32, 31.71], [2.28, 5.65, 30.42]], "largest_force_eV_per_A": 0.064}, "notes_on_the_results": {"warnings": ["The joined cell has rearranged, moving an atom of O in Pb₂O₃ by 1.5 Å and an atom of Te in Te by 1.4 Å, and another search could end elsewhere.", "The crystals have begun to react or mix, and the values include that. These atoms have lost at least half of their shortest bonds to their own crystal, and are bonded to the other: 1 O of Pb₂O₃ (from Pb to Te)."]}, "run_times": ["structure search with the learned potential PET-MAD and D3 (106 atoms): 225 s on 16 vCPUs (Intel Xeon).", "r²SCAN+rVV10 potentials and edges of a bulk crystal in our DFT code, 2 runs (3 to 20 atoms): 4 to 25 s each on 16 vCPUs (AMD EPYC, Intel Xeon).", "HSE06 band edges of a bulk crystal in our DFT code (20 atoms): 13 s on 60 vCPUs (AMD EPYC).", "HSE06 band edges of a bulk crystal in our DFT code (3 atoms): 7 s on 16 vCPUs (AMD EPYC).", "r²SCAN+rVV10 relaxation of a slab in our DFT code, 3 runs (36 to 106 atoms): 47 to 290 s each on 16 vCPUs (AMD EPYC).", "r²SCAN+rVV10 single point of a slab in our DFT code, 3 runs (36 to 106 atoms): 30 to 169 s each on 16 vCPUs (AMD EPYC, Intel Xeon)."]}